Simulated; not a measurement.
{"material": "Amm2 BaTiO₃(010) on Fddd Sc₂Se₃(001)", "family": "junctions of semiconductors and insulators", "design": {"substrate": "Sc2Se3", "film": "BaTiO3 Amm2", "fit": 1}, "method": "One abrupt interface between two stoichiometric slabs in vacuum, at 0 K, with the film strained to the substrate. Indices are on the axes of each space group's standard setting. Each crystal was relaxed beforehand in r²SCAN+rVV10 in VASP. The learned potential PET-MAD ranked its faces and endings, and with D3 chose the arrangement, and but for magnetic metals and some other magnets set the film's thinning and inner displacements and each slab's far face, which DFT holds as they are. r²SCAN+rVV10 in our DFT code (PAW, 480 eV, dipole correction) relaxed up to 6 Å on each side of the interface, and the same atoms of each slab alone, for up to three pairs of endings. The values are those of the pair with the highest work of separation less the cost of its two cuts, which is the potential's less what the bare slabs gain in DFT. Band edges are those of the unstrained bulk crystals in HSE06, plus any spin–orbit shift from r²SCAN in VASP, lined up by the atoms' potentials in each slab's middle, and followed to the interface along any field there.", "check_against_measurements": {"summary": "The valence offsets were compared with published measurements on 103 pairs, whatever face was measured, and the conduction offsets on 40, many of them derived from measured gaps. They were 0.91 and 0.93 eV off (root mean square). Half of the valence offsets were within 0.38 eV, but 19 missed by over 1 eV, and the worst by 3.9 eV. Sorted afterwards, those with a face that is said to be made neutral by a partly filled plane, or with a warning of a field, did no better than predicting no change, and those with a gap of over 6 eV were about 1.2 eV off. The work and the dipole are unchecked. About a fifth of the library was added after this comparison: most of its magnets, ordered alloys and semimetals, every crystal of over 24 atoms, and those with Pr, Nd or a noble gas.", "properties": {"valence offset": {"bar": "missed, with a mean error in a change of 0.92 eV, against a bar of 0.35 and 1.76 for predicting no change", "least_change_taken_as_resolved": "0.95 eV"}, "conduction offset": {"bar": "missed, with a mean error in a change of 0.70 eV, against a bar of 0.35 and 1.42 for predicting no change", "least_change_taken_as_resolved": "0.95 eV"}}}, "known_limit": "Our DFT code often warns that a k-mesh, which is shifted off Γ, lacks the crystal's symmetry. For 107 bulk crystals with that warning, the HSE06 gaps were within 0.1 eV of VASP's. Its effect on the slabs is untested.", "warnings": ["Nothing tests how far the two crystals would react in time, or whether this interface could be grown. Other faces, endings or oxygen contents can give very different values."], "caution": "Some of these results are doubtful; see the notes after them.", "substrate": {"formula": "Sc2Se3", "space_group": "Fddd", "lattice_lengths_A": [7.689, 10.84, 23.003], "face": "(001)", "cells_in_the_ending": 1, "outer_planes_before_relaxing": "ScSe₂, Sc₂Se₂ at 1.9 Å", "on_the_relaxed_bare_face": "each element's outermost atom lies at a depth of 0.0 Å for Se and 0.3 Å for Sc", "hse06_gap_eV": 1.25, "r2scan_rvv10_gap_without_spin_orbit_coupling_eV": 0.9, "spin_orbit_coupling_included": true, "bare_ionisation_energy_eV": 5.45, "bare_electron_affinity_eV": 4.2}, "film": {"formula": "BaTiO3", "space_group": "Amm2", "lattice_lengths_A": [3.972, 5.668, 5.683], "face": "(010)", "cells_in_the_ending": 1, "outer_planes_before_relaxing": "O, BaTiO at 1.4 Å, O₂ at 2.8 Å (the cut goes through a plane of O₂, and leaves it partly filled, with O)", "on_the_relaxed_bare_face": "each element's outermost atom lies at a depth of 0.0 Å for O, 1.0 Å for Ba and 1.3 Å for Ti", "note": "The lattice lengths are the unstrained crystal's, and the bare levels the strained film's.", "hse06_gap_eV": 3.52, "r2scan_rvv10_gap_without_spin_orbit_coupling_eV": 2.44, "spin_orbit_coupling_included": true, "bare_ionisation_energy_eV": 7.26, "bare_electron_affinity_eV": 3.74}, "fit": "2 cells of BaTiO₃(010) on 1 of Sc₂Se₃(001), with [101] along [110], in 41.7 Å² and 110 atoms; the film is strained by −3.2% and −4.6% in the plane and +2.1% along its normal", "values": {"valence_offset_eV": -2.24, "conduction_offset_eV": 0.03, "work_of_separation_J_per_m2": 1.36, "shortest_distance_across_A": 1.91, "interface_dipole_eV": -0.44, "alignment": "between types I and II, as the two conduction edges are nearly level"}, "standard_errors": {}, "definitions": {"valence_offset_eV": "The film's valence edge less the substrate's.", "conduction_offset_eV": "The film's conduction edge less the substrate's.", "work_of_separation_J_per_m2": "The energy to part the interface into two relaxed slabs, with the film still strained.", "shortest_distance_across_A": "The shortest distance between an atom of the substrate and one of the film.", "interface_dipole_eV": "How far joining raises the film's levels against the substrate's, from where a common vacuum level puts them."}, "search": ["the learned potential PET-MAD, with D3's dispersion, relaxed 32 placings, and has a work of separation of 1.44 J/m² for this one", "Sc₂Se₃ ends, before relaxing and in one cell of its face, in ScSe₂, Sc₂Se₂ at 1.9 Å", "BaTiO₃ ends, before relaxing and in one cell of its face, in O, BaTiO at 1.4 Å, O₂ at 2.8 Å (the cut goes through a plane of O₂, and leaves it partly filled, with O)"], "other_endings": [], "bonding": "shortest distance across 1.91 Å (O–Sc, the film's atom first); contacts within 1.17 times their covalent radii and 0.7 Å of both atoms' shortest: O–Sc 2.4 per nm² at 1.91 Å, Ba–Se 9.6 per nm² at 3.50–3.56 Å", "structure": {"cell_A": [[6.645, 0.0, 0.0], [2.197, 6.271, 0.0], [0.0, 0.0, 56.0]], "symbols": "Sc Se Se Sc Se Se Sc Se Se Sc Sc Se Se Sc Se Se Sc Se Se Sc Sc Se Se Sc Se Se Sc Se Se Sc Sc Se Se Sc Se Se Sc Se Se Sc O Ba Ti O O O Ba Ti O O O Ba Ti O O O Ba Ti O O O Ba Ti O O O Ba Ti O O O Ba Ti O O O Ba Ti O O O Ba Ti O O O Ba Ti O O O Ba Ti O O O Ba Ti O O O Ba Ti O O O Ba Ti O O", "substrate_atoms": 40, "positions_from_the_learned_potential_A": [[4.42, 3.14, 7.11], [6.49, 4.61, 6.74], [2.34, 1.65, 6.74], [7.74, 3.14, 8.6], [5.55, 1.52, 8.75], [3.29, 4.76, 8.75], [3.32, 0.01, 8.61], [2.23, 1.61, 10.56], [6.62, 4.67, 10.56], [4.42, 3.14, 10.65], [7.74, 3.14, 12.5], [3.31, 4.67, 12.53], [5.53, 1.6, 12.53], [6.64, 0.0, 14.39], [6.64, 4.69, 14.41], [2.2, 1.58, 14.41], [4.42, 3.14, 14.44], [5.57, 1.55, 16.3], [3.28, 4.72, 16.3], [7.74, 3.14, 16.32], [0.0, 0.0, 18.26], [2.18, 1.58, 18.28], [6.66, 4.69, 18.28], [3.32, 0.0, 20.14], [3.3, 4.72, 20.17], [5.54, 1.55, 20.17], [1.1, 3.14, 20.19], [6.63, 4.74, 22.05], [2.21, 1.53, 22.05], [8.84, 6.27, 22.08], [5.52, 6.27, 23.97], [5.52, 1.53, 24.01], [3.33, 4.73, 24.01], [4.42, 3.14, 25.93], [2.19, 1.62, 25.83], [6.65, 4.65, 25.84], [2.2, 6.27, 25.94], [3.33, 4.7, 27.8], [5.51, 1.55, 27.78], [3.36, 0.02, 27.55], [5.44, 6.16, 49.26], [5.45, 3.81, 48.22], [4.2, 0.57, 47.96], [7.79, 5.47, 48.09], [5.46, 6.17, 46.56], [5.52, 1.5, 46.61], [7.65, 5.38, 45.12], [6.52, 2.23, 45.16], [5.45, 3.8, 45.15], [5.45, 1.45, 43.68], [5.44, 6.15, 43.74], [5.48, 3.84, 42.26], [4.41, 0.75, 42.26], [7.65, 5.37, 42.26], [5.44, 6.15, 40.79], [5.46, 1.45, 40.85], [7.69, 5.41, 39.37], [6.62, 2.32, 39.37], [5.44, 3.8, 39.37], [5.45, 1.45, 37.89], [5.44, 6.15, 37.95], [5.48, 3.84, 36.48], [4.41, 0.75, 36.48], [7.65, 5.37, 36.48], [5.47, 6.18, 35.03], [5.48, 1.48, 35.02], [7.68, 5.4, 33.62], [6.59, 2.27, 33.61], [5.48, 3.83, 33.59], [5.53, 1.52, 32.09], [5.49, 6.2, 32.18], [5.44, 3.81, 30.49], [4.3, 0.65, 30.89], [7.75, 5.47, 30.71], [5.49, 6.2, 29.45], [7.66, 3.02, 49.26], [1.03, 0.68, 48.22], [1.97, 3.7, 47.96], [3.37, 2.33, 48.09], [7.68, 3.04, 46.56], [3.3, 4.64, 46.61], [3.23, 2.24, 45.12], [4.3, 5.36, 45.16], [1.03, 0.67, 45.15], [3.23, 4.59, 43.68], [7.67, 3.02, 43.74], [1.06, 0.71, 42.26], [2.19, 3.89, 42.26], [3.23, 2.23, 42.26], [7.67, 3.02, 40.79], [3.23, 4.58, 40.85], [3.27, 2.27, 39.37], [4.4, 5.45, 39.37], [1.02, 0.67, 39.37], [3.23, 4.59, 37.89], [7.67, 3.02, 37.95], [1.06, 0.71, 36.48], [2.19, 3.89, 36.48], [3.23, 2.23, 36.48], [7.68, 3.04, 35.02], [3.25, 4.61, 35.03], [3.26, 2.27, 33.61], [4.31, 5.37, 33.58], [1.05, 0.7, 33.59], [3.33, 4.67, 32.15], [7.71, 3.06, 32.19], [1.02, 0.68, 30.51], [1.99, 3.73, 30.73], [3.35, 2.31, 30.72], [7.68, 3.03, 29.49]], "relaxed_positions_A": [[4.42, 3.14, 7.11], [6.49, 4.61, 6.74], [2.34, 1.65, 6.74], [7.74, 3.14, 8.6], [5.55, 1.52, 8.75], [3.29, 4.76, 8.75], [3.32, 0.01, 8.61], [2.23, 1.61, 10.56], [6.62, 4.67, 10.56], [4.42, 3.14, 10.65], [7.74, 3.14, 12.5], [3.31, 4.67, 12.53], [5.53, 1.6, 12.53], [6.64, 0.0, 14.39], [6.64, 4.69, 14.41], [2.2, 1.58, 14.41], [4.42, 3.14, 14.44], [5.57, 1.55, 16.3], [3.28, 4.72, 16.3], [7.74, 3.14, 16.32], [0.0, 0.0, 18.26], [2.18, 1.58, 18.28], [6.66, 4.69, 18.28], [3.32, 0.0, 20.14], [3.3, 4.72, 20.17], [5.54, 1.55, 20.17], [1.1, 3.14, 20.19], [6.63, 4.74, 22.05], [2.21, 1.53, 22.05], [8.84, 6.27, 22.08], [5.52, 6.27, 23.96], [5.52, 1.52, 24.03], [3.32, 4.73, 24.03], [4.42, 3.13, 25.93], [2.18, 1.61, 25.84], [6.65, 4.64, 25.84], [2.2, 6.26, 25.95], [3.33, 4.7, 27.82], [5.49, 1.54, 27.8], [3.35, 0.01, 27.55], [5.44, 6.16, 49.26], [5.45, 3.82, 48.22], [4.2, 0.58, 47.96], [7.79, 5.47, 48.09], [5.46, 6.18, 46.56], [5.52, 1.51, 46.61], [7.66, 5.38, 45.12], [6.53, 2.23, 45.16], [5.45, 3.81, 45.15], [5.46, 1.46, 43.68], [5.45, 6.16, 43.74], [5.48, 3.85, 42.26], [4.41, 0.76, 42.26], [7.66, 5.38, 42.26], [5.44, 6.16, 40.78], [5.46, 1.46, 40.84], [7.69, 5.42, 39.37], [6.62, 2.33, 39.37], [5.44, 3.81, 39.37], [5.46, 1.46, 37.89], [5.45, 6.16, 37.95], [5.48, 3.85, 36.47], [4.41, 0.76, 36.47], [7.66, 5.38, 36.47], [5.47, 6.19, 35.04], [5.48, 1.49, 35.03], [7.69, 5.41, 33.61], [6.6, 2.28, 33.6], [5.48, 3.84, 33.6], [5.54, 1.53, 32.09], [5.5, 6.21, 32.19], [5.44, 3.82, 30.48], [4.3, 0.65, 30.88], [7.75, 5.47, 30.72], [5.48, 6.21, 29.46], [7.66, 3.03, 49.26], [1.03, 0.68, 48.22], [1.98, 3.71, 47.96], [3.37, 2.34, 48.09], [7.69, 3.04, 46.56], [3.3, 4.64, 46.61], [3.24, 2.25, 45.12], [4.3, 5.37, 45.16], [1.03, 0.68, 45.15], [3.23, 4.59, 43.68], [7.67, 3.02, 43.74], [1.06, 0.71, 42.26], [2.19, 3.89, 42.26], [3.23, 2.24, 42.26], [7.67, 3.03, 40.78], [3.23, 4.59, 40.84], [3.27, 2.28, 39.37], [4.4, 5.46, 39.37], [1.02, 0.67, 39.37], [3.23, 4.59, 37.89], [7.67, 3.02, 37.95], [1.06, 0.71, 36.47], [2.19, 3.89, 36.47], [3.23, 2.24, 36.47], [7.69, 3.05, 35.03], [3.25, 4.62, 35.04], [3.26, 2.28, 33.61], [4.32, 5.38, 33.58], [1.06, 0.71, 33.6], [3.34, 4.68, 32.14], [7.72, 3.07, 32.19], [1.02, 0.69, 30.49], [2.0, 3.74, 30.73], [3.35, 2.32, 30.72], [7.68, 3.04, 29.5]], "largest_force_eV_per_A": 0.029}, "notes_on_the_results": {"warnings": ["The slab of BaTiO₃ carries a field, by which its levels are put 0.14 eV lower at the interface than in its middle. The values are less sure for that.", "In the slab of BaTiO₃, the elements' potentials have shifted from the bulk's by amounts that differ by 0.35 eV, and their mean places its edges.", "BaTiO₃'s bare levels, and so the dipole, are those of its partly filled plane, and may be far from a real surface's. So may the line-up, where the crystals hardly bond."]}, "run_times": ["structure search with the learned potential PET-MAD and D3 (110 atoms): 253 s on 16 vCPUs (AMD EPYC).", "r²SCAN+rVV10 potentials and edges of a bulk crystal in our DFT code, 2 runs (5 to 20 atoms): 9 to 17 s each on 16 vCPUs (AMD EPYC, Intel Xeon).", "HSE06 band edges of a bulk crystal in our DFT code (20 atoms): 35 s on 60 vCPUs (AMD EPYC).", "HSE06 band edges of a bulk crystal in our DFT code (5 atoms): 19 s on 16 vCPUs (Intel Xeon).", "r²SCAN+rVV10 relaxation of a slab in our DFT code, 3 runs (40 to 110 atoms): 67 to 666 s each on 16 vCPUs (AMD EPYC, Intel Xeon).", "r²SCAN+rVV10 single point of a slab in our DFT code, 3 runs (40 to 110 atoms): 33 to 244 s each on 16 vCPUs (AMD EPYC, Intel Xeon)."]}